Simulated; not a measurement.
{"formula": "In6SnTe10", "space_group": "C2", "property": "orbital make-up of the electronic states", "method": {"name": "r²SCAN+rVV10, with Löwdin's projections of the states", "program": "our DFT code", "known_error": "In our tests on 61 crystals, our DFT code and VASP agreed within 0.05 eV on a centre and 1 point on a share nine times in ten, but another choice of orbitals often changes a share by 10 to 60% of itself, and typically moves a centre by 0.1 eV, or by 0.3 for an early metal's d and 0.7 for a metal's p."}, "notes": ["Our DFT code projects the states on free atoms' orbitals, made orthogonal by Löwdin's method, and our own script averages over energy, so counts and shares are approximate.", "A shell's centre is the mean energy of the middle 80% of its filled states, over all its element's atoms, and its marks are the means around their 10% and 90% points. Its count includes its share of the bonds, so a formally empty shell has one too.", "Energies are from the valence-band top, and states are counted down to −17 eV. A shell may have gaps between its marks, so its centre is a mean and needn't be a level. Weight in a distant band can pull a mark far out, and the centre too.", "The shares of the highest filled and the lowest empty state are means over any states that are degenerate with them. Those within 0.3 eV can differ, since a flatter band nearby can outweigh that state.", "The rest of the states lies in shells that aren't named, such as most elements' outer s, or in no orbital, as between the atoms.", "These states are calculated without spin–orbit coupling, which would split In 5p, Sn 5p and Te 5p.", "The remaining notes are on the crystal's structure and ground state.", "Without spin–orbit coupling, a narrow gap in r²SCAN+rVV10 of a compound of Sb, Te, Hg or Tl can be too wide as well as too narrow.", "With spin–orbit coupling a gap in r²SCAN+rVV10 is usually too narrow, so it needn't be nearer the real one than the gap without."], "caution": "The crystal's structure or ground state is in some doubt; see the notes after the results.", "structure": {"cell": {"a": 15.254, "b": 15.056, "c": 10.654, "beta": 90.38}, "sites": [["In", "4c", 0.0378, 0, 0.3295], ["In", "4c", 0.0424, 0.5184, 0.8251], ["In", "4c", 0.1388, 0.206, 0.5749], ["In", "4c", 0.2115, 0.5865, 0.1216], ["In", "4c", 0.2182, 0.8675, 0.1582], ["In", "4c", 0.2476, 0.6368, 0.7472], ["Sn", "4c", 0.1369, 0.3524, 0.2506], ["Te", "2a", 0, 0.3882, 0], ["Te", "2b", 0, 0.316, 0.5], ["Te", "4c", 0.0578, 0.8257, 0.2593], ["Te", "4c", 0.084, 0.1301, 0.1574], ["Te", "4c", 0.1042, 0.5492, 0.3296], ["Te", "4c", 0.1163, 0.6748, 0.9303], ["Te", "4c", 0.132, 0.0202, 0.5651], ["Te", "4c", 0.1625, 0.222, 0.8382], ["Te", "4c", 0.1821, 0.47, 0.666], ["Te", "4c", 0.2029, 0.9237, 0.9066], ["Te", "4c", 0.2214, 0.7718, 0.5695]], "relaxed_in": "r²SCAN+rVV10", "starting_structure": "a guess, made by putting other elements into another crystal's structure, and relaxing or resizing it with learned potentials"}, "values": {"filled_shells": {"In 5s": {"electrons_per_atom": 1.1, "centre_eV": -6.02, "lower_mark_eV": -11.4, "upper_mark_eV": -3.7}, "In 5p": {"electrons_per_atom": 1.7, "centre_eV": null, "lower_mark_eV": null, "upper_mark_eV": -1.5}, "Sn 5s": {"electrons_per_atom": 1.9, "centre_eV": -5.72, "lower_mark_eV": -7.8, "upper_mark_eV": -0.5}, "Sn 5p": {"electrons_per_atom": 1.8, "centre_eV": null, "lower_mark_eV": null, "upper_mark_eV": -1.1}, "Te 5s": {"electrons_per_atom": 1.8, "centre_eV": -10.82, "lower_mark_eV": -11.9, "upper_mark_eV": -6.7}, "Te 5p": {"electrons_per_atom": 4.3, "centre_eV": -2.34, "lower_mark_eV": -5.1, "upper_mark_eV": -0.8}}, "shares_within_0.3_eV_of_the_valence_band_top_percent": {"Te 5p": 78, "Sn 5s": 13, "In 5p": 3, "Sn 5p": 2, "Te 5s": 1, "In 5s": 1, "the rest": 2}, "shares_within_0.3_eV_of_the_conduction_band_bottom_percent": {"Te 5p": 40, "In 5s": 36, "In 5p": 11, "Te 5s": 4, "Sn 5p": 4, "the rest": 5}, "shares_of_the_highest_filled_state_percent": {"Te 5p": 79, "Sn 5s": 15, "In 5p": 3, "Sn 5p": 1, "In 5s": 1, "the rest": 2}, "shares_of_the_lowest_empty_state_percent": {"Te 5p": 36, "In 5s": 35, "In 5p": 12, "Sn 5p": 6, "Te 5s": 5, "the rest": 5}}, "ground_state": {"method": "r²SCAN+rVV10", "program": "our DFT code", "energy_above_hull_meV_per_atom": 0, "magnetic_order": "none"}, "notes_on_the_results": {"notes": ["Part of In 5p lies far down, among the s bands, which pull its lower mark down to −11.2 eV, and can pull its centre too, which comes out at −4.65 eV, so neither is given as a value.", "Part of Sn 5p lies far down, among the s bands, which pull its lower mark down to −8.9 eV, and can pull its centre too, which comes out at −2.90 eV, so neither is given as a value.", "The remaining notes are on the crystal's structure and ground state.", "The ground state's band edges weren't searched for again with spin–orbit coupling, so its gap with that may be too wide."]}, "run_times": {"this_property": ["Our DFT code, r²SCAN+rVV10 single point with density of states (34 atoms, 3×3×3 k-mesh, 6×6×6 k-mesh for the density of states): 8.4 min on 16 vCPUs (AMD EPYC)."]}}